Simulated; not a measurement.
{"formula": "Rb5P3O10", "space_group": "C2/c", "property": "Bader charges", "method": {"name": "r²SCAN, with Bader's analysis of the density", "program": "our DFT code", "known_error": "In our tests on over 100 crystals, our DFT code's and VASP's mean charges of an element differed by 0.01 e in the median, and by about 0.3 e at most, in perchlorates, where our DFT code's match a calculation with all the electrons."}, "notes": ["A Bader charge is not an oxidation state: in a salt it's usually smaller, and in an alloy it also counts how the atoms share the space.", "Our own script averages the atoms' charges, and gives any maximum of the density on a bond between two like atoms of a non-metal or metalloid to those atoms.", "The remaining notes are on the crystal's structure and ground state.", "The gap in r²SCAN is typically 20 to 30% too narrow, by our tests."], "values": {"mean_charges_e": {"Rb": 0.89, "P": 3.83, "O": -1.59}, "mean_basin_volumes_Å3": {"Rb": 26.6, "P": 3.0, "O": 18.1}}, "structure": {"cell": {"a": 11.012, "b": 6.235, "c": 19.744, "beta": 96.8}, "sites": [["Rb", "4c", 0.25, 0.25, 0], ["Rb", "8f", 0.1014, 0.2393, 0.5761], ["Rb", "8f", 0.1999, 0.1809, 0.8188], ["P", "4e", 0, 0.3966, 0.25], ["P", "8f", 0.0561, 0.272, 0.3929], ["O", "8f", 0.0509, 0.2279, 0.3084], ["O", "8f", 0.0742, 0.2518, 0.0902], ["O", "8f", 0.1026, 0.4774, 0.7261], ["O", "8f", 0.1114, 0.4932, 0.4051], ["O", "8f", 0.1384, 0.0917, 0.4228]], "relaxed_in": "r²SCAN", "starting_structure": "a guess, made by putting other elements into another crystal's structure, and relaxing or resizing it with learned potentials"}, "ground_state": {"method": "r²SCAN", "program": "our DFT code", "energy_above_hull_meV_per_atom": 0, "magnetic_order": "none"}, "notes_on_the_results": {"notes": ["The basins leave out 4% of the cell, where the density is under 0.001 electrons per bohr³."]}, "run_times": {"this_property": ["Our DFT code, r²SCAN single point with Bader charges (36 atoms, 60 k-points): 26 s on 16 vCPUs (Intel Xeon)."]}}